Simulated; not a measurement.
{"series": "Pairs of Zn on a site of Cu with a defect on a site of Cu in cuprite Cu2O, at the charge +1", "what_changes": "the partner", "about": "These values are gathered from the members' own records, and the series may have further members that aren't given here. A pair of members is compared in the methods that have both. The methods disagree on it if two put it in opposite orders, each by more than any stated margin, and it's otherwise too close to tell if one is within that margin. Signs are counted likewise. A percentage is null where the mean size is within the margin. Agreement between methods doesn't show that they're right.", "quantities": [{"quantity": "the relaxation volume with the Fermi level tied to the conduction band's edge, in Å³", "methods_and_checks": ["Plane-wave PAW DFT, from supercells' stresses, with each method on its own lattice. Against measurements, and as a share of their mean size, HSE06 missed the volumes of 12 dopants in Si, Ge, GaAs and diamond by 20% on average, the pressure shifts of 16 levels in Si, Ge, GaAs and InP by 19%, and the traceless dipoles of 6 defects in Si and diamond by 26%, with every clear sign right. Most of those levels' shifts are largely the band's own. No other host was checked, and so no oxide or nitride."], "members": [{"member": "Na on a site of Cu", "HSE06": 14.4, "DD-r²SCAN": 13.2, "r²SCAN": 12.3, "HSEsol": 13.9}, {"member": "Zn on a site of Cu", "HSE06": 10.1, "DD-r²SCAN": 7.9, "HSEsol": 9.1}], "agreement": {"margin": 0.7, "all methods": {"on_each_member's_sign": {"agree": 2, "disagree": 0}, "on_each_pair's_order": {"agree": 1, "disagree": 0}}, "DD-r²SCAN against HSE06": {"on_each_member's_sign": {"agree": 2, "disagree": 0}, "on_each_pair's_order": {"agree": 1, "disagree": 0}, "mean_difference": -1.7, "mean_absolute_difference_as_percent_of_the_mean_size": 13.9, "mean_absolute_difference_in_changes_between_members_as_percent_of_their_mean_size": 23.3}, "HSEsol against HSE06": {"on_each_member's_sign": {"agree": 2, "disagree": 0}, "on_each_pair's_order": {"agree": 1, "disagree": 0}, "mean_difference": -0.75, "mean_absolute_difference_as_percent_of_the_mean_size": 6.1, "mean_absolute_difference_in_changes_between_members_as_percent_of_their_mean_size": 11.6}}}]}